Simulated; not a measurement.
{"series": "The slip by 1/2[1 -1 0] on (1 1 1), in the shuffle set in zinc-blende AlSb, by biaxial strain", "what_changes": "the biaxial strain", "about": "These values are gathered from the members' own records, and the series may have further members that aren't given here. A pair of members is compared in the methods that have both. The methods disagree on it if two put it in opposite orders, each by more than any stated margin, and it's otherwise too close to tell if one is within that margin. Signs are counted likewise. A percentage is null where the mean size is within the margin. Agreement between methods doesn't show that they're right.", "quantities": [{"quantity": "the highest energy on the straight path, in mJ/m²", "methods_and_checks": [{"for": ["−2% of biaxial strain", "+2% of biaxial strain"], "about": "r²SCAN relaxed a member in the DFT code, with plane waves and PAW, and any other functional is a single point on that structure, scaled to its own volume but for HSE06 and TASK. The strain lies in the fault's plane, and the crystal is free along the normal. The energy of slip hasn't been checked against measurements. The effect of strain or of carriers hasn't been checked against measurements."}, {"for": ["none"], "about": "r²SCAN relaxed a member in the DFT code, with plane waves and PAW, and any other functional is a single point on that structure, scaled to its own volume but for HSE06 and TASK. The energy of slip hasn't been checked against measurements."}], "members": [{"member": "−2% of biaxial strain", "r2SCAN": 957.0, "HSE06": 963.0, "PBEsol": 751.0, "LDA": 780.0}, {"member": "none", "r2SCAN": 1011.0, "HSE06": 1021.0, "PBEsol": 817.0, "LDA": 847.0}, {"member": "+2% of biaxial strain", "r2SCAN": 1053.0, "HSE06": 1065.0, "PBEsol": 868.0, "LDA": 899.0}], "agreement": {"margin": 5.0, "all methods": {"on_each_member's_sign": {"agree": 3, "disagree": 0}, "on_each_pair's_order": {"agree": 3, "disagree": 0}}, "HSE06 against r2SCAN": {"on_each_member's_sign": {"agree": 3, "disagree": 0}, "on_each_pair's_order": {"agree": 3, "disagree": 0}, "mean_difference": 9.33, "mean_absolute_difference_as_percent_of_the_mean_size": 0.9, "mean_absolute_difference_in_changes_between_members_as_percent_of_their_mean_size": 6.2}, "PBEsol against r2SCAN": {"on_each_member's_sign": {"agree": 3, "disagree": 0}, "on_each_pair's_order": {"agree": 3, "disagree": 0}, "mean_difference": -195.0, "mean_absolute_difference_as_percent_of_the_mean_size": 19.4, "mean_absolute_difference_in_changes_between_members_as_percent_of_their_mean_size": 21.9}, "LDA against r2SCAN": {"on_each_member's_sign": {"agree": 3, "disagree": 0}, "on_each_pair's_order": {"agree": 3, "disagree": 0}, "mean_difference": -165.0, "mean_absolute_difference_as_percent_of_the_mean_size": 16.4, "mean_absolute_difference_in_changes_between_members_as_percent_of_their_mean_size": 24.0}}}, {"quantity": "the highest energy on the path that relaxes sideways, in mJ/m²", "methods_and_checks": [{"for": ["−2% of biaxial strain", "+2% of biaxial strain"], "about": "r²SCAN relaxed a member in the DFT code, with plane waves and PAW, and any other functional is a single point on that structure, scaled to its own volume but for HSE06 and TASK. The strain lies in the fault's plane, and the crystal is free along the normal. The energy of slip hasn't been checked against measurements. The effect of strain or of carriers hasn't been checked against measurements."}, {"for": ["none"], "about": "r²SCAN relaxed a member in the DFT code, with plane waves and PAW, and any other functional is a single point on that structure, scaled to its own volume but for HSE06 and TASK. The energy of slip hasn't been checked against measurements."}], "members": [{"member": "−2% of biaxial strain", "r2SCAN": 875.0, "HSE06": 882.0, "PBEsol": 665.0, "LDA": 690.0}, {"member": "none", "r2SCAN": 931.0, "HSE06": 941.0, "PBEsol": 733.0, "LDA": 760.0}, {"member": "+2% of biaxial strain", "r2SCAN": 974.0, "HSE06": 986.0, "PBEsol": 786.0, "LDA": 814.0}], "agreement": {"margin": 5.0, "all methods": {"on_each_member's_sign": {"agree": 3, "disagree": 0}, "on_each_pair's_order": {"agree": 3, "disagree": 0}}, "HSE06 against r2SCAN": {"on_each_member's_sign": {"agree": 3, "disagree": 0}, "on_each_pair's_order": {"agree": 3, "disagree": 0}, "mean_difference": 9.67, "mean_absolute_difference_as_percent_of_the_mean_size": 1.0, "mean_absolute_difference_in_changes_between_members_as_percent_of_their_mean_size": 5.1}, "PBEsol against r2SCAN": {"on_each_member's_sign": {"agree": 3, "disagree": 0}, "on_each_pair's_order": {"agree": 3, "disagree": 0}, "mean_difference": -199.0, "mean_absolute_difference_as_percent_of_the_mean_size": 21.4, "mean_absolute_difference_in_changes_between_members_as_percent_of_their_mean_size": 22.2}, "LDA against r2SCAN": {"on_each_member's_sign": {"agree": 3, "disagree": 0}, "on_each_pair's_order": {"agree": 3, "disagree": 0}, "mean_difference": -172.0, "mean_absolute_difference_as_percent_of_the_mean_size": 18.6, "mean_absolute_difference_in_changes_between_members_as_percent_of_their_mean_size": 25.3}}}]}